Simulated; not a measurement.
{"subject": "Segregation of Cu to the Σ3 (111)[1-10] symmetric tilt boundary of Mo (bcc)", "series": ["Guests at the Σ3 (111)[1-10] symmetric tilt boundary of Mo (bcc), in which the guest changes", "Cu at the grain boundaries of Mo (bcc), in which the boundary changes", "Cu at the Σ3 (111)[1-10] symmetric tilt boundary of bcc metals, in which the host changes"], "method": "Plane-wave PAW r²SCAN, at a cutoff of 450 eV, with no spin–orbit coupling, zero-point energy or entropy. The periodic cell has 120 sites and one guest for every 0.69 nm² of the boundary, 8.9 Å from its images. Its size is fixed, and its second boundary, whose atoms are held, is 13.9 Å away. The learned potential PET-MAD proposed forms at the boundary from 24 starts. r²SCAN relaxed 6 of those forms, mostly the likeliest to be lowest. The perfect crystal, in a cell of 128 sites, was searched likewise. The starts had the guest both on sites and in holes, and an atom that it replaces goes to the perfect crystal. The boundary has more symmetry than the whole cell, so some of the forms that were relaxed may be near copies. Only the lowest of any that match is listed. A guest beside a vacancy wasn't tried, and a large one may lie lower there. Relaxations ran to 0.015 eV/Å, looser than the program's default, on 6 k-points with a Gaussian smearing of 0.25 eV. Each energy is a single point on 30 k-points, at a smearing of 0.15 eV, with a search for lower electronic states, extrapolated to no smearing. In those the program solves a few k-points and interpolates to the rest, which isn't its default, and the search's trials take a coarser mesh. The other cells' meshes are about as dense. The other methods are such single points on r²SCAN's lowest structures, scaled to their own volume of Mo: PBEsol (360 eV, lengths × 0.9932) and RPBE (360 eV, lengths × 1.008). Neighbours are an element's atoms up to 1.25 times as far as its nearest. A segregation energy is a form's energy less that of the guest's lowest form in the perfect crystal, so a negative one means that the boundary binds it. Whether the guest would dissolve or precipitate isn't tested.", "known_errors": "In our tests on 14 cases in metals, twice the area moved the lowest segregation energy by 0.04 eV on average (6% of the mean size, and at most 0.20 eV), and the change in the work of separation by 0.05 eV on average (5% of the mean size, and at most 0.39 eV). Harder searches on other potentials found a form over 0.05 eV lower, in the bulk or at the boundary, in none of 40 random cases, and on the faces in 1 of 40.", "lab_check": "This sort missed its lab check, of segregation energies in metals. Differences between guests' enthalpies in one metal were off by 0.43 eV, or 139% of their measured size. The median of three of our higher-energy boundaries stood for a polycrystal. Ours is the lowest site's energy at 0 K, while a measurement is made hot, and averages over many sites.", "clean_boundary": {"method": "r²SCAN", "crystal": "bcc", "sigma": 3, "disorientation_deg": 60.0, "energy_J_m2": 2.026, "excess_volume_A": 0.26, "work_of_separation_J_m2": 4.41, "roomiest_hole_radius_A": 2.1, "roomiest_hole_radius_in_the_bulk_A": 1.76, "repeat_in_coincidence_cells": 1, "found_by": "A search of 2,861 trials on interatomic potentials, ranked by the learned PET-MAD, varied the grains' slide, the boundary's number of atoms and its repeat, at the crystal's composition. r²SCAN relaxed the lowest candidates, and this is the lowest of those that ended soundly, or the simplest that ties with it. Another form lies within 3% of its energy."}, "in_the_perfect_crystal": [{"form": "in place of Mo", "r²SCAN": {"site_without_the_guest": {"neighbours": "14 Mo at a mean 2.91 Å", "Voronoi_volume_A3": 15.6}, "guest_to_neighbours_A": {"Mo": [2.74, 2.75, 2.75, 2.75, 2.75, 2.75, 2.75, 2.75, 3.1, 3.1, 3.1, 3.1, 3.1, 3.1]}, "guest_Voronoi_volume_A3": 15.7, "largest_move_of_the_host_A": 0.05, "guest_Bader_charge_e": -0.36}}], "at_the_boundary": [{"form": "in place of Mo, 1.2 Å from the plane (the tightest site)", "r²SCAN": {"site_without_the_guest": {"neighbours": "10 Mo at a mean 2.77 Å", "Voronoi_volume_A3": 15.4}, "guest_to_neighbours_A": {"Mo": [2.43, 2.47, 2.6, 2.61, 2.62, 2.8, 2.88, 2.88, 2.91, 2.91, 3.02]}, "guest_Voronoi_volume_A3": 14.6, "largest_move_of_the_host_A": 0.18, "guest_Bader_charge_e": -0.67, "segregation_energy_eV": -1.09}}, {"form": "interstitial, on the plane", "r²SCAN": {"nearest_site_of_the_clean_cell_A": 1.92, "guest_to_neighbours_A": {"Mo": [2.3, 2.3, 2.62, 2.63, 2.63, 2.79, 2.79, 2.82, 2.84]}, "guest_Voronoi_volume_A3": 13.5, "largest_move_of_the_host_A": 0.38, "guest_Bader_charge_e": -0.63, "segregation_energy_eV": -0.74}}, {"form": "in place of Mo, on the plane (the roomiest site)", "r²SCAN": {"site_without_the_guest": {"neighbours": "14 Mo at a mean 3.00 Å", "Voronoi_volume_A3": 18.1}, "guest_to_neighbours_A": {"Mo": [2.77, 2.77, 2.82, 2.83, 2.83, 2.86, 2.98, 3.02, 3.04, 3.06, 3.17, 3.21, 3.27, 3.27]}, "guest_Voronoi_volume_A3": 18.0, "largest_move_of_the_host_A": 0.06, "guest_Bader_charge_e": -0.33, "segregation_energy_eV": -0.58}}, {"form": "in place of Mo, 1.9 Å from the plane", "r²SCAN": {"site_without_the_guest": {"neighbours": "13 Mo at a mean 2.93 Å", "Voronoi_volume_A3": 17.0}, "guest_to_neighbours_A": {"Mo": [2.66, 2.67, 2.67, 2.75, 2.75, 2.75, 2.77, 3.06, 3.13, 3.14, 3.14, 3.17, 3.26]}, "guest_Voronoi_volume_A3": 16.8, "largest_move_of_the_host_A": 0.07, "guest_Bader_charge_e": -0.34, "segregation_energy_eV": -0.23}}], "lowest_form": {"segregation_energy_eV": {"r²SCAN": -1.09, "PBEsol": -0.98, "RPBE": -0.88}, "agreement": "The methods agree on the sign. In r²SCAN, PBEsol and RPBE the boundary binds the guest. They span 0.21 eV, or 19% of the largest."}, "cohesion": {"method": "The cell is parted at the weakest cut that was found for the clean boundary (others may be as weak) by 13 Å of vacuum, with a dipole correction, and relaxed. The change in the work of separation is the guest's energy on the faces less that in its lowest form at the boundary (Rice and Wang's measure), so a positive one strengthens it and a negative one embrittles it. This is ideal brittle parting, with no plasticity, and it matters only as far as the guest gathers there. r²SCAN relaxed 2 of the potential's forms on the faces.", "lab_check": "This sort passed its lab check, of the sign of a guest's effect on cohesion in metals. Most of those measurements are loose, and the size of the change is unchecked.", "with_the_guest_in_its_lowest_form_on_or_just_under_either_face": {"form": "added, 0.8 Å beyond the outermost plane of a face", "r²SCAN": {"guest_to_neighbours_A": {"Mo": [2.44, 2.73, 2.73, 2.73, 2.98, 2.98, 2.98]}, "largest_move_of_the_host_A": 0.15, "guest_Bader_charge_e": -0.42, "change_in_work_function_eV": 0.14, "segregation_energy_eV": -1.37}, "change_in_work_of_separation_eV_per_guest": {"r²SCAN": -0.28, "PBEsol": -0.32, "RPBE": -0.47}, "at_this_coverage": {"r²SCAN": {"J_m2": -0.07, "percent_of_the_clean_work": -1.5}}, "agreement": "The methods agree on the sign. In r²SCAN, PBEsol and RPBE it lowers the work of separation of the boundary. They span 0.19 eV, or 40% of the largest."}, "with_the_guest_left_where_that_cut_finds_it": {"form": "in place of Mo, in the outermost plane of a face", "r²SCAN": {"site_without_the_guest": {"neighbours": "7 Mo at a mean 2.76 Å"}, "guest_to_neighbours_A": {"Mo": [2.46, 2.72, 2.72, 2.72, 2.92, 2.93, 2.93]}, "largest_move_of_the_host_A": 0.1, "guest_Bader_charge_e": -0.38, "change_in_work_function_eV": 0.07, "segregation_energy_eV": -1.23}, "change_in_work_of_separation_eV_per_guest": {"r²SCAN": -0.14, "PBEsol": -0.22, "RPBE": -0.35}, "at_this_coverage": {"r²SCAN": {"J_m2": -0.03, "percent_of_the_clean_work": -0.7}}, "agreement": "The methods agree on the sign. In r²SCAN, PBEsol and RPBE it lowers the work of this parting, which isn't the easiest. They span 0.21 eV, or 60% of the largest."}}, "structure": {"about": "The lowest form at the boundary, relaxed in r²SCAN, in Å, from the guest outwards. The boundary is normal to z.", "cell": [[8.912, 0.0, 0.0], [4.456, 7.718, 0.0], [0.0, 0.0, 27.811]], "atoms": "Cu 0.00 0.00 0.00; Mo 0.11 -0.21 2.42; Mo 0.00 0.03 -2.47; Mo 0.00 -2.55 -0.48; Mo -2.21 1.32 -0.43; Mo 2.22 1.32 -0.44; Mo 0.06 2.42 1.42; Mo -2.19 -1.22 -1.42; Mo 2.19 -1.23 -1.43; Mo -2.14 -1.39 1.40; Mo 0.00 2.55 -1.41; Mo 2.28 -1.40 1.39; Mo -2.10 1.04 3.29; Mo 2.32 1.03 3.27; Mo 0.00 -2.54 -3.28; Mo 2.22 1.32 -3.28; Mo -2.23 1.32 -3.28; Mo 0.12 -2.78 3.23; Mo 2.21 -3.83 0.17; Mo -2.22 -3.83 0.17; Mo 4.45 0.05 0.16; Mo 0.12 2.32 4.22; Mo -2.08 3.59 2.57; Mo 2.23 -1.26 -4.18; Mo -2.24 -1.26 -4.18; Mo 0.00 2.62 -4.18; Mo -2.09 -1.53 4.20; Mo 2.32 3.60 2.58; Mo -2.24 -3.83 -2.38; Mo 2.24 -3.83 -2.38; Mo 2.33 -1.53 4.20; Mo -4.33 -0.26 2.57; Mo 4.46 0.02 -2.37; Mo 0.00 0.03 -5.12; Mo 0.12 -0.24 5.12; Mo -4.45 -2.55 -0.47; Mo 4.51 2.47 1.41; Mo 4.45 2.60 -1.47; Mo -4.46 -2.54 -3.24; Mo -4.34 -2.80 3.30; Mo -2.10 1.04 6.04; Mo 0.00 -2.54 -6.01; Mo 2.23 1.32 -6.01; Mo -2.23 1.32 -6.01; Mo 2.34 1.03 6.04; Mo 4.45 2.61 -4.17; Mo -2.12 3.62 5.15; Mo 4.58 2.33 4.22; Mo 0.12 -2.81 6.04; Mo 2.35 3.62 5.15; Mo -4.34 -0.24 5.16; Mo 2.23 -3.82 -5.10; Mo -2.23 -3.82 -5.10; Mo 4.45 0.03 -5.10; Mo 0.12 2.33 6.94; Mo -2.23 -1.26 -6.93; Mo 2.23 -1.26 -6.93; Mo 0.00 2.60 -6.93; Mo -2.11 -1.53 6.94; Mo 2.34 -1.53 6.94; Mo 0.00 0.03 -7.84; Mo 0.12 -0.24 7.86; Mo -4.46 -2.54 -6.01; Mo -4.34 -2.81 6.04; Mo 4.57 2.33 6.94; Mo 4.46 2.60 -6.93; Mo -2.11 3.62 7.87; Mo 2.35 3.62 7.87; Mo -4.34 -0.24 7.87; Mo -2.23 -3.83 -7.83; Mo 2.23 -3.83 -7.83; Mo 4.46 0.03 -7.83; Mo -2.11 1.05 8.78; Mo 0.00 -2.55 -8.73; Mo -2.22 1.31 -8.74; Mo 2.23 1.31 -8.74; Mo 2.35 1.05 8.78; Mo 0.12 -2.82 8.77; Mo 0.12 2.33 9.70; Mo -2.23 -1.26 -9.66; Mo 2.23 -1.26 -9.66; Mo 0.00 2.60 -9.66; Mo -2.11 -1.53 9.70; Mo 2.35 -1.53 9.70; Mo -4.45 -2.55 -8.73; Mo -4.34 -2.82 8.78; Mo 0.12 -0.24 10.60; Mo 0.01 0.02 -10.61; Mo 4.46 2.60 -9.66; Mo 4.57 2.33 9.70; Mo -2.11 3.62 10.60; Mo 2.35 3.62 10.60; Mo -4.34 -0.24 10.60; Mo -2.22 -3.84 -10.61; Mo 2.23 -3.84 -10.61; Mo 4.46 0.02 -10.61; Mo 0.00 -2.54 -11.31; Mo -2.22 1.32 -11.31; Mo 2.23 1.32 -11.31; Mo -2.11 1.05 11.50; Mo 2.34 1.05 11.50; Mo 0.12 -2.81 11.50; Mo -4.45 -2.54 -11.31; Mo -4.34 -2.81 11.50; Mo 0.12 2.33 12.43; Mo -2.11 -1.53 12.43; Mo 2.34 -1.53 12.43; Mo 0.06 2.47 -12.52; Mo -2.17 -1.39 -12.52; Mo 2.29 -1.39 -12.52; Mo 0.11 -0.23 13.38; Mo 4.57 2.33 12.43; Mo 4.52 2.47 -12.52; Mo -2.11 1.05 -13.74; Mo 2.34 1.05 -13.74; Mo -2.12 3.63 13.38; Mo 0.12 -2.81 -13.74; Mo 2.34 3.63 13.38; Mo -4.34 -0.23 13.38; Mo -4.34 -2.81 -13.74"}, "run_times": ["relaxations with the learned potential PET-MAD, which propose the guest's sites, 3 runs (120 to 128 atoms): 79 to 122 s each on 16 vCPUs (AMD EPYC, Intel Xeon).", "r²SCAN relaxation, 12 runs (120 to 129 atoms): 177 to 581 s each on 8 vCPUs (AMD EPYC).", "r²SCAN single point, with a search for lower electronic states, in the DFT code (128 atoms): 340 s on 16 vCPUs (AMD EPYC).", "r²SCAN single point, with a search for lower electronic states, in the DFT code, 4 runs (120 to 128 atoms): 43 to 69 s each on one H100.", "PBEsol stresses of the perfect crystal, for its lattice, in the DFT code (1 atoms): 5 s on 16 vCPUs (AMD EPYC).", "PBEsol single point, with a search for lower electronic states, in the DFT code, 4 runs (120 to 128 atoms): 21 to 25 s each on one H200.", "RPBE stresses of the perfect crystal, for its lattice, in the DFT code (1 atoms): 4 s on 16 vCPUs (AMD EPYC).", "RPBE single point, with a search for lower electronic states, in the DFT code (128 atoms): 21 s on one H100.", "RPBE single point, with a search for lower electronic states, in the DFT code, 6 runs (120 to 128 atoms): 15 to 29 s each on one H200.", "r²SCAN single point, with a search for lower electronic states, in the DFT code, 7 runs (120 to 121 atoms): 41 to 62 s each on one H200.", "PBEsol single point, with a search for lower electronic states, in the DFT code, 3 runs (120 to 121 atoms): 27 to 36 s each on one H100.", "r²SCAN relaxation, in which at least one calculation stopped for want of memory, 4 runs: 527 to 1,249 s each on 8 vCPUs (AMD EPYC).", "r²SCAN relaxation, 3 runs (120 atoms): 16 to 19 s each on one H200.", "r²SCAN relaxation (121 atoms): 22 s on one H100."]}